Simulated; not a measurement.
{"subject": "Diffusion of O along the (10-13)[1-210] symmetric tilt boundary of Ru (hcp)", "series": ["Solutes and the host's own atoms diffusing along the (10-13)[1-210] symmetric tilt boundary of Ru (hcp), in which the moving element changes", "Diffusion of O along grain boundaries of Ru (hcp), in which the boundary changes", "Diffusion of O along the (10-13)[1-210] symmetric tilt boundary of metals, in which the host changes"], "method": "Plane-wave PAW r²SCAN, at a cutoff of 540 eV, with no spin–orbit coupling, zero-point energy, tunnelling or entropy. The periodic cell has 132 sites and one defect, 8.1 Å from its images. Its size is fixed, as are the atoms at its second boundary, 13.5 Å away. The perfect crystal's cell has 96 sites, and meshes that are about as dense. A learned potential proposed the defect's forms and the hops between them, some of several atoms at once, within about 4.5 Å of the boundary. An optimiser of ours then relaxed on r²SCAN's forces the forms that might be lowest, and the forms and saddles of the lowest routes, aiming at 0.03 eV/Å, on 6 k-points and with a Gaussian smearing of 0.25 eV. Those runs had no spin. Hops in which atoms pass from site to site in a ring round the cell were left out. Each relaxed hop was traced from end to end, in steps that move no atom by more than about 1 Å, so a short one may have no points but its ends and its top. No frequencies were calculated. Each energy is a single point on 30 k-points, with a search for lower electronic states, extrapolated from a smearing of 0.15 eV. There the program solves a few k-points and interpolates to the rest, and the search's trials take a coarser mesh. The other methods are such single points on r²SCAN's deciding structures, on 30 k-points, scaled to their own volume of Ru: PBEsol (510 eV, lengths × 0.9954) and RPBE (510 eV, lengths × 1.0116). Lengths, charges and moments are r²SCAN's. A route is a chain of hops that carries O on without end, at least partly along the named direction, and its migration barrier is its highest point over that defect's lowest form. Each activation energy counts from the lowest state in its own cell, so where the boundary binds the mover it can have a higher one than the crystal and still carry more. An activation energy adds the cost of forming that defect from the lowest state of O in the same cell, with the host's atoms taken from or given to the perfect crystal. O was made to travel only as an interstitial.", "known_errors": "In random cases without a gap, a second search, twice as hard and on another potential, changed the easiest direction's value by 0.03 eV on average (2% of the mean value), and by over 0.1 eV in 4 of 32, and the other direction's by 0.02 eV on average (1% of the mean value), and by over 0.1 eV in 3 of 32. In tests, mostly of metals' grain boundaries, a new search in a cell of about twice the area changed the easiest direction's value by 0.15 eV on average (8% of the mean value), and by over 0.1 eV in 7 of 12, and the other direction's by 0.13 eV on average (6% of the mean value), and by over 0.1 eV in 3 of 11. One ordered boundary or interface at 0 K isn't a real one, which is more disordered and has many routes.", "lab_check": "This sort missed its lab check, of activation energies in metals. Differences between guests in one metal were off by 0.41 eV, or 148% of their measured size. Differences between metals' self-diffusion were off by 0.50 eV, or 54% of their measured size. Most guests' measurements are of the triple product, which includes segregation, and were compared with the route's top over the guest in the perfect crystal. The median of three of our higher-energy boundaries stood for a polycrystal. Each was taken in its easiest direction, though a real polycrystal needs the harder ones too.", "clean_boundary": {"method": "r²SCAN", "crystal": "hcp", "disorientation_deg": 62.47, "energy_J_m2": 0.772, "excess_volume_A": 0.11, "work_of_separation_J_m2": 5.85, "roomiest_hole_radius_A": 2.06, "roomiest_hole_radius_in_the_bulk_A": 1.89, "repeat_in_coincidence_cells": 1, "found_by": "A search of 1,768 trials on interatomic potentials, ranked by the learned PET-MAD, varied the grains' slide, the boundary's number of atoms and its repeat, at the crystal's composition. r²SCAN relaxed the lowest candidates, and this is the lowest of those that ended soundly, or the simplest that ties with it."}, "in_the_perfect_crystal": [{"defect": "O on a site", "searched": {"PET-MAD": {"starts": 5, "forms": 1}, "r²SCAN": {"forms": 1}}, "forms": [{"form": "A", "O": {"neighbours_A": {"Ru": [1.97, 1.97, 1.97]}, "next_atom_beyond_those_A": 2.92, "Voronoi_volume_A3": 13.0, "from_the_nearest_Ru_site_A": 1.0, "Bader_charge_e": -0.89}, "over_the_lowest_form_eV": {"r²SCAN": 0.0}}], "lowest_form_over_the_lowest_state_of_O_here_eV": {"r²SCAN": 0.29, "PBEsol": 0.32, "RPBE": 0.17}}, {"defect": "O as an interstitial", "searched": {"PET-MAD": {"starts": 23, "forms": 2, "paths": 17}, "r²SCAN": {"forms": 2, "paths": 1, "further_tops_looked_at": 1}}, "forms": [{"form": "A", "O": {"neighbours_A": {"Ru": [1.87, 1.9, 1.91, 1.91]}, "next_atom_beyond_those_A": 2.8, "Voronoi_volume_A3": 9.8, "Bader_charge_e": -0.98}, "over_the_lowest_form_eV": {"r²SCAN": 0.0}}, {"form": "B", "O": {"neighbours_A": {"Ru": [1.97, 1.97, 1.97, 2.15, 2.15, 2.15]}, "next_atom_beyond_those_A": 3.27, "Voronoi_volume_A3": 8.8, "Bader_charge_e": -1.05}, "over_the_lowest_form_eV": {"r²SCAN": 0.46}}], "lowest_form_over_the_lowest_state_of_O_here_eV": {"r²SCAN": 0.0, "PBEsol": 0.0, "RPBE": 0.0}, "main_hops": [{"hop": 1, "between_forms": ["B", "B"], "atoms_that_move_A": [["O", 2.13]], "O_at_the_top": {"neighbours_A": {"Ru": [1.84, 1.84, 1.84]}, "next_atom_beyond_those_A": 2.68, "Voronoi_volume_A3": 9.6, "Bader_charge_e": -0.95}, "top_over_its_two_ends_eV": {"r²SCAN": [0.67, 0.67]}, "top_over_the_lowest_form_eV": {"r²SCAN": 1.13}}], "lowest_route_in_any_direction": {"hops_in_a_repeat": 2, "repeat_A": 4.26, "highest_hop": 1, "migration_barrier_eV": {"r²SCAN": 1.13, "PBEsol": 1.04, "RPBE": 0.99}}}], "at_the_boundary": [{"defect": "O on a site", "searched": {"PET-MAD": {"starts": 24, "forms": 9}, "r²SCAN": {"forms": 1}}, "forms": [{"form": "A", "O": {"height_A": 1.04, "neighbours_A": {"Ru": [1.98, 2.07, 2.07, 2.34]}, "next_atom_beyond_those_A": 2.88, "Voronoi_volume_A3": 13.2, "from_the_nearest_Ru_site_A": 0.99, "Bader_charge_e": -0.94}, "over_the_lowest_form_eV": {"r²SCAN": 0.0}}], "lowest_form_over_the_lowest_state_of_O_here_eV": {"r²SCAN": 0.42, "PBEsol": 0.52, "RPBE": 0.31}}, {"defect": "O as an interstitial", "searched": {"PET-MAD": {"starts": 76, "forms": 29, "paths": 193}, "r²SCAN": {"forms": 13, "paths": 12, "further_tops_looked_at": 3}}, "forms": [{"form": "A", "O": {"height_A": 0.0, "neighbours_A": {"Ru": [1.95, 2.0, 2.0, 2.0, 2.0]}, "next_atom_beyond_those_A": 3.01, "Voronoi_volume_A3": 9.3, "Bader_charge_e": -1.01}, "over_the_lowest_form_eV": {"r²SCAN": 0.0}}, {"form": "B", "O": {"height_A": 1.29, "neighbours_A": {"Ru": [1.89, 1.92, 1.93, 1.93]}, "next_atom_beyond_those_A": 2.98, "Voronoi_volume_A3": 10.5, "Bader_charge_e": -0.98}, "over_the_lowest_form_eV": {"r²SCAN": 0.07}}, {"form": "C", "O": {"height_A": 0.0, "neighbours_A": {"Ru": [2.11, 2.12, 2.13, 2.13, 2.13, 2.13]}, "next_atom_beyond_those_A": 2.67, "Voronoi_volume_A3": 9.1, "Bader_charge_e": -1.03}, "over_the_lowest_form_eV": {"r²SCAN": 0.21}}, {"form": "D", "O": {"height_A": 0.0, "neighbours_A": {"Ru": [1.83, 1.84, 1.84]}, "next_atom_beyond_those_A": 2.92, "Voronoi_volume_A3": 11.4, "Bader_charge_e": -0.94}, "over_the_lowest_form_eV": {"r²SCAN": 0.56}}, {"form": "E", "O": {"height_A": 1.23, "neighbours_A": {"Ru": [1.92, 1.93, 1.93, 1.93]}, "next_atom_beyond_those_A": 2.98, "Voronoi_volume_A3": 10.4, "Bader_charge_e": -0.98}, "over_the_lowest_form_eV": {"r²SCAN": 0.74}}, {"form": "F", "O": {"height_A": 2.27, "neighbours_A": {"Ru": [1.88, 1.92, 1.92, 1.92]}, "next_atom_beyond_those_A": 2.79, "Voronoi_volume_A3": 10.0, "Bader_charge_e": -0.98}, "over_the_lowest_form_eV": {"r²SCAN": 0.87}}, {"form": "G", "O": {"height_A": 0.0, "neighbours_A": {"Ru": [1.97, 2.07, 2.07, 2.08, 2.08]}, "next_atom_beyond_those_A": 2.53, "Voronoi_volume_A3": 9.7, "Bader_charge_e": -1.03}, "over_the_lowest_form_eV": {"r²SCAN": 0.9}}, {"form": "H", "O": {"height_A": 1.25, "neighbours_A": {"Ru": [1.89, 1.91, 1.91, 1.92]}, "next_atom_beyond_those_A": 2.76, "Voronoi_volume_A3": 9.9, "Bader_charge_e": -0.98}, "over_the_lowest_form_eV": {"r²SCAN": 0.97}}, {"form": "I", "O": {"height_A": 1.27, "neighbours_A": {"Ru": [2.02, 2.02, 2.04, 2.07, 2.08, 2.12]}, "next_atom_beyond_those_A": 3.23, "Voronoi_volume_A3": 8.8, "Bader_charge_e": -1.05}, "over_the_lowest_form_eV": {"r²SCAN": 1.13}}, {"form": "J", "O": {"height_A": 2.59, "neighbours_A": {"Ru": [1.91, 1.99, 1.99, 2.13, 2.13, 2.48]}, "next_atom_beyond_those_A": 3.11, "Voronoi_volume_A3": 9.3, "Bader_charge_e": -1.02}, "over_the_lowest_form_eV": {"r²SCAN": 1.13}}], "lowest_form_over_the_lowest_state_of_O_here_eV": {"r²SCAN": 0.0, "PBEsol": 0.0, "RPBE": 0.0}, "main_hops": [{"hop": 1, "between_forms": ["C", "D"], "atoms_that_move_A": [["O", 1.39]], "O_at_the_top": {"height_A": 0.0, "neighbours_A": {"Ru": [1.87, 1.88, 1.88]}, "next_atom_beyond_those_A": 2.69, "Voronoi_volume_A3": 10.8, "Bader_charge_e": -0.95}, "top_over_its_two_ends_eV": {"r²SCAN": [0.39, 0.04]}, "top_over_the_lowest_form_eV": {"r²SCAN": 0.6}}, {"hop": 2, "between_forms": ["J", "I"], "atoms_that_move_A": [["O", 1.65]], "O_at_the_top": {"height_A": 2.04, "neighbours_A": {"Ru": [1.86, 1.87, 1.87]}, "next_atom_beyond_those_A": 2.56, "Voronoi_volume_A3": 9.6, "Bader_charge_e": -0.96}, "top_over_its_two_ends_eV": {"r²SCAN": [0.68, 0.69]}, "top_over_the_lowest_form_eV": {"r²SCAN": 1.81}}, {"hop": 3, "between_forms": ["I", "E"], "atoms_that_move_A": [["O", 1.8]], "O_at_the_top": {"height_A": 1.15, "neighbours_A": {"Ru": [1.88, 1.94, 1.95]}, "next_atom_beyond_those_A": 2.25, "Voronoi_volume_A3": 9.6, "Bader_charge_e": -0.99}, "top_over_its_two_ends_eV": {"r²SCAN": [0.85, 1.23]}, "top_over_the_lowest_form_eV": {"r²SCAN": 1.97}}, {"hop": 4, "between_forms": ["H", "G"], "atoms_that_move_A": [["O", 1.96]], "O_at_the_top": {"height_A": 0.65, "neighbours_A": {"Ru": [1.86, 1.88, 1.88]}, "next_atom_beyond_those_A": 2.49, "Voronoi_volume_A3": 9.7, "Bader_charge_e": -0.98}, "top_over_its_two_ends_eV": {"r²SCAN": [1.06, 1.12]}, "top_over_the_lowest_form_eV": {"r²SCAN": 2.02}}, {"hop": 5, "between_forms": ["F", "J"], "atoms_that_move_A": [["O", 1.46]], "O_at_the_top": {"height_A": 2.47, "neighbours_A": {"Ru": [1.87, 1.89, 1.91]}, "next_atom_beyond_those_A": 2.44, "Voronoi_volume_A3": 9.7, "Bader_charge_e": -0.99}, "top_over_its_two_ends_eV": {"r²SCAN": [1.18, 0.92]}, "top_over_the_lowest_form_eV": {"r²SCAN": 2.05}}], "lowest_route_along_[1-210]": {"hops_in_a_repeat": 2, "repeat_A": {"[1-210]": 2.7, "[30-3-2]": 0.0}, "highest_hop": 1, "migration_barrier_eV": {"r²SCAN": 0.6, "PBEsol": 0.61, "RPBE": 0.46}}, "lowest_route_along_[30-3-2]": {"hops_in_a_repeat": 11, "repeat_A": {"[1-210]": 4.06, "[30-3-2]": 8.22}, "highest_hop": 5, "migration_barrier_eV": {"r²SCAN": 2.05, "PBEsol": 2.09, "RPBE": 1.84}}}], "result": {"in the perfect crystal": {"carried_in_r²SCAN_by": "O as an interstitial", "activation_energy_eV": {"r²SCAN": 1.13, "PBEsol": 1.04, "RPBE": 0.99}}, "along [1-210]": {"carried_in_r²SCAN_by": "O as an interstitial", "activation_energy_eV": {"r²SCAN": 0.6, "PBEsol": 0.61, "RPBE": 0.46}}, "along [30-3-2]": {"carried_in_r²SCAN_by": "O as an interstitial", "activation_energy_eV": {"r²SCAN": 2.05, "PBEsol": 2.09, "RPBE": 1.84}}, "segregation_energy_eV_negative_if_bound": {"r²SCAN": -1.08, "PBEsol": -1.16, "RPBE": -0.97}, "easiest_top_over_the_lowest_state_in_the_perfect_crystal_eV": {"r²SCAN": -0.48, "PBEsol": -0.55, "RPBE": -0.51}, "easiest_direction_less_the_perfect_crystal_eV": {"r²SCAN": -0.53, "PBEsol": -0.43, "RPBE": -0.53}, "agreement": "The methods agree on the sign. In r²SCAN, PBEsol and RPBE the activation energy is lower along the boundary. They span 0.10 eV, or 19% of the largest.", "with_the_segregation_energy_counted": {"about": "That difference plus the segregation energy is the change in the activation energy of the flux of O, while it's dilute and in equilibrium with the perfect crystal. A strongly bound one soon fills its sites, and then gains less.", "easiest_direction_less_the_perfect_crystal_eV": {"r²SCAN": -1.61, "PBEsol": -1.59, "RPBE": -1.49}, "agreement": "The methods agree on the sign. In r²SCAN, PBEsol and RPBE that flux has a lower activation energy along the boundary. They span 0.12 eV, or 7% of the largest."}, "log10_rates": {"about": "The common logarithm of (kT/h) exp(−E/kT), per second, with that activation energy as E. The prefactor is assumed, and entropies and correlation are left out, so it may be off by a few powers of ten.", "at_100_C": {"easiest direction": {"r²SCAN": 4.8, "PBEsol": 4.7, "RPBE": 6.7, "spread": 2.0}, "perfect crystal": {"r²SCAN": -2.4, "PBEsol": -1.2, "RPBE": -0.5, "spread": 1.9}}, "at_400_C": {"easiest direction": {"r²SCAN": 8.7, "PBEsol": 8.6, "RPBE": 9.7, "spread": 1.1}, "perfect crystal": {"r²SCAN": 4.7, "PBEsol": 5.4, "RPBE": 5.7, "spread": 1.0}}}}, "structures": {"of": "O as an interstitial, at the boundary, relaxed in r²SCAN", "cell_A": [[8.1123, 0.0, 0.0], [4.0562, 8.2173, 0.0], [0.0, 0.0, 26.9493]], "boundary_at_z_A": 13.47, "symbols": "Ru Ru Ru Ru Ru Ru Ru Ru Ru Ru Ru Ru Ru Ru Ru Ru Ru Ru Ru Ru Ru Ru Ru Ru Ru Ru Ru Ru Ru Ru Ru Ru Ru Ru Ru Ru Ru Ru Ru Ru Ru Ru Ru Ru Ru Ru Ru Ru Ru Ru Ru Ru Ru Ru Ru Ru Ru Ru Ru Ru Ru Ru Ru Ru Ru Ru Ru Ru Ru Ru Ru Ru Ru Ru Ru Ru Ru Ru Ru Ru Ru Ru Ru Ru Ru Ru Ru Ru Ru Ru Ru Ru Ru Ru Ru Ru Ru Ru Ru Ru Ru Ru Ru Ru Ru Ru Ru Ru Ru Ru Ru Ru Ru Ru Ru Ru Ru Ru Ru Ru Ru Ru Ru Ru Ru Ru Ru Ru Ru Ru Ru Ru O", "lowest_form_A": [[2.03, 3.55, 0.0], [-0.68, 7.32, 0.0], [2.03, 1.07, 1.26], [0.68, 5.48, 1.33], [0.68, 5.48, 25.62], [2.03, 1.07, 25.69], [4.73, 3.55, 0.0], [2.03, 7.32, 0.0], [4.73, 1.07, 1.26], [3.38, 5.48, 1.33], [3.38, 5.48, 25.62], [4.73, 1.07, 25.69], [7.44, 3.55, 0.0], [4.73, 7.32, 0.0], [7.44, 1.07, 1.26], [6.08, 5.48, 1.33], [6.08, 5.48, 25.62], [7.44, 1.07, 25.69], [0.67, 3.08, 2.32], [-0.68, 7.54, 2.61], [-0.68, 5.1, 3.57], [2.03, 1.34, 3.83], [0.68, 7.1, 4.81], [0.68, 3.34, 4.99], [0.68, 0.89, 6.02], [-0.68, 5.33, 6.21], [2.03, 2.89, 7.23], [0.68, 7.33, 7.42], [0.68, 4.88, 8.45], [0.68, 1.11, 8.64], [-0.68, 6.87, 9.62], [2.03, 3.13, 9.87], [2.02, 0.69, 10.83], [0.68, 5.12, 11.12], [0.68, 2.74, 12.13], [-0.79, 7.1, 12.13], [-0.69, 4.64, 13.48], [2.0, 0.89, 13.48], [-0.79, 7.1, 14.82], [0.68, 2.74, 14.82], [0.68, 5.12, 15.83], [2.02, 0.69, 16.12], [2.03, 3.13, 17.08], [-0.68, 6.87, 17.33], [0.68, 1.11, 18.32], [0.68, 4.88, 18.5], [0.68, 7.33, 19.53], [2.03, 2.89, 19.72], [-0.68, 5.33, 20.74], [0.68, 0.89, 20.94], [0.68, 3.34, 21.96], [0.68, 7.1, 22.14], [2.03, 1.34, 23.12], [-0.68, 5.1, 23.38], [-0.68, 7.54, 24.34], [0.67, 3.08, 24.63], [3.38, 3.08, 2.32], [2.03, 7.54, 2.61], [2.03, 5.1, 3.57], [4.73, 1.34, 3.83], [3.38, 7.1, 4.81], [3.38, 3.33, 4.99], [3.38, 0.89, 6.02], [2.03, 5.33, 6.21], [4.73, 2.89, 7.22], [3.38, 7.32, 7.42], [3.38, 4.88, 8.45], [3.38, 1.11, 8.64], [2.04, 6.87, 9.62], [4.73, 3.11, 9.87], [4.73, 0.69, 10.82], [3.38, 5.12, 11.12], [3.37, 2.73, 12.13], [2.14, 7.1, 12.13], [2.04, 4.64, 13.48], [4.73, 1.06, 13.48], [2.14, 7.1, 14.82], [3.37, 2.73, 14.82], [3.38, 5.12, 15.82], [4.73, 0.69, 16.13], [4.73, 3.11, 17.08], [2.04, 6.87, 17.33], [3.38, 1.11, 18.31], [3.38, 4.88, 18.5], [3.38, 7.32, 19.52], [4.73, 2.89, 19.73], [2.03, 5.33, 20.74], [3.38, 0.89, 20.93], [3.38, 3.33, 21.96], [3.38, 7.1, 22.14], [4.73, 1.34, 23.12], [2.03, 5.1, 23.38], [2.03, 7.54, 24.34], [3.38, 3.08, 24.63], [6.08, 3.08, 2.32], [4.73, 7.54, 2.61], [4.73, 5.1, 3.56], [7.44, 1.34, 3.83], [6.08, 7.1, 4.81], [6.08, 3.33, 4.99], [6.08, 0.89, 6.02], [4.73, 5.32, 6.22], [7.44, 2.89, 7.23], [6.08, 7.32, 7.42], [6.08, 4.88, 8.45], [6.09, 1.11, 8.64], [4.73, 6.88, 9.61], [7.44, 3.13, 9.87], [7.45, 0.69, 10.83], [6.08, 5.12, 11.12], [6.09, 2.73, 12.13], [4.73, 7.16, 12.21], [4.73, 4.69, 13.47], [7.47, 0.88, 13.48], [4.73, 7.16, 14.74], [6.09, 2.73, 14.82], [6.08, 5.12, 15.82], [7.45, 0.69, 16.12], [7.44, 3.13, 17.08], [4.73, 6.88, 17.34], [6.09, 1.11, 18.31], [6.08, 4.88, 18.5], [6.08, 7.32, 19.52], [7.44, 2.88, 19.72], [4.73, 5.32, 20.74], [6.08, 0.89, 20.93], [6.08, 3.33, 21.96], [6.08, 7.1, 22.14], [7.44, 1.34, 23.12], [4.73, 5.1, 23.38], [4.73, 7.54, 24.34], [6.08, 3.08, 24.63], [0.68, 7.32, 13.47]], "top_of_the_easiest_route_A": [[2.03, 3.55, 0.0], [-0.68, 7.32, 0.0], [2.03, 1.07, 1.26], [0.68, 5.48, 1.33], [0.68, 5.48, 25.62], [2.03, 1.07, 25.69], [4.73, 3.55, 0.0], [2.03, 7.32, 0.0], [4.73, 1.07, 1.26], [3.38, 5.48, 1.33], [3.38, 5.48, 25.62], [4.73, 1.07, 25.69], [7.44, 3.55, 0.0], [4.73, 7.32, 0.0], [7.44, 1.07, 1.26], [6.08, 5.48, 1.33], [6.08, 5.48, 25.62], [7.44, 1.07, 25.69], [0.67, 3.08, 2.32], [-0.68, 7.54, 2.61], [-0.68, 5.1, 3.57], [2.03, 1.34, 3.83], [0.67, 7.1, 4.8], [0.68, 3.34, 4.99], [0.67, 0.89, 6.01], [-0.68, 5.32, 6.21], [2.03, 2.89, 7.23], [0.68, 7.32, 7.41], [0.68, 4.87, 8.44], [0.67, 1.11, 8.63], [-0.68, 6.86, 9.57], [2.04, 3.13, 9.87], [2.0, 0.72, 10.81], [0.67, 5.1, 11.07], [0.69, 2.69, 12.12], [-0.67, 7.23, 12.01], [-0.69, 4.38, 13.47], [2.01, 0.87, 13.48], [-0.67, 7.23, 14.94], [0.7, 2.68, 14.83], [0.67, 5.1, 15.88], [2.0, 0.72, 16.14], [2.03, 3.13, 17.08], [-0.68, 6.86, 17.38], [0.67, 1.11, 18.32], [0.68, 4.87, 18.51], [0.68, 7.32, 19.54], [2.03, 2.89, 19.72], [-0.68, 5.32, 20.74], [0.67, 0.89, 20.94], [0.68, 3.34, 21.96], [0.68, 7.1, 22.15], [2.03, 1.34, 23.12], [-0.68, 5.1, 23.38], [-0.68, 7.54, 24.34], [0.67, 3.08, 24.63], [3.38, 3.08, 2.32], [2.03, 7.54, 2.61], [2.03, 5.1, 3.57], [4.73, 1.34, 3.83], [3.38, 7.1, 4.8], [3.38, 3.34, 4.98], [3.38, 0.88, 6.02], [2.03, 5.32, 6.21], [4.73, 2.89, 7.22], [3.38, 7.33, 7.42], [3.38, 4.89, 8.45], [3.38, 1.12, 8.62], [2.04, 6.87, 9.61], [4.73, 3.12, 9.87], [4.75, 0.71, 10.81], [3.38, 5.12, 11.15], [3.38, 2.71, 12.13], [2.05, 7.16, 12.18], [2.06, 4.63, 13.47], [4.74, 0.87, 13.48], [2.05, 7.16, 14.76], [3.38, 2.71, 14.82], [3.38, 5.12, 15.8], [4.75, 0.71, 16.14], [4.73, 3.12, 17.08], [2.04, 6.87, 17.34], [3.38, 1.12, 18.33], [3.38, 4.88, 18.5], [3.38, 7.33, 19.53], [4.73, 2.89, 19.73], [2.03, 5.33, 20.74], [3.38, 0.88, 20.94], [3.38, 3.34, 21.96], [3.38, 7.1, 22.15], [4.73, 1.34, 23.12], [2.03, 5.1, 23.38], [2.03, 7.54, 24.34], [3.38, 3.08, 24.63], [6.08, 3.08, 2.32], [4.73, 7.54, 2.61], [4.73, 5.1, 3.57], [7.44, 1.34, 3.83], [6.08, 7.1, 4.8], [6.08, 3.34, 4.99], [6.08, 0.89, 6.01], [4.73, 5.32, 6.21], [7.44, 2.88, 7.23], [6.08, 7.32, 7.41], [6.08, 4.88, 8.45], [6.09, 1.11, 8.63], [4.73, 6.87, 9.62], [7.44, 3.1, 9.88], [7.44, 0.67, 10.83], [6.08, 5.11, 11.11], [6.06, 2.69, 12.11], [4.75, 7.14, 12.2], [4.73, 4.65, 13.48], [7.44, 0.83, 13.48], [4.75, 7.14, 14.75], [6.07, 2.68, 14.84], [6.08, 5.11, 15.84], [7.44, 0.67, 16.12], [7.44, 3.1, 17.07], [4.73, 6.87, 17.33], [6.09, 1.11, 18.32], [6.08, 4.88, 18.5], [6.08, 7.32, 19.54], [7.44, 2.88, 19.72], [4.73, 5.32, 20.74], [6.08, 0.89, 20.94], [6.08, 3.34, 21.96], [6.08, 7.1, 22.15], [7.44, 1.34, 23.12], [4.73, 5.1, 23.38], [4.73, 7.54, 24.34], [6.08, 3.08, 24.63], [-0.14, 6.17, 13.48]]}, "run_times": ["search for forms and paths on the learned potential PET-MAD, 11 runs (96 to 133 atoms): 2 to 430 s each on 8 vCPUs (AMD EPYC, Intel Xeon).", "search for forms and paths on the learned potential PET-MAD (133 atoms): 2,591 s on 16 vCPUs (AMD EPYC).", "r²SCAN relaxations of forms, paths and saddles in the DFT code, 27 runs (132 to 133 atoms): 196 to 1,144 s each on 16 vCPUs (AMD EPYC, Intel Xeon).", "r²SCAN single point, with a search for lower electronic states, in the DFT code, 18 runs (97 to 133 atoms): 39 to 73 s each on one H100.", "PBEsol stresses of the perfect crystal, for its lattice, in the DFT code (2 atoms): 13 s on 16 vCPUs (AMD EPYC).", "PBEsol single point, with a search for lower electronic states, in the DFT code, 6 runs (132 to 133 atoms): 27 to 35 s each on one H100.", "RPBE stresses of the perfect crystal, for its lattice, in the DFT code (2 atoms): 13 s on 16 vCPUs (AMD EPYC).", "RPBE single point, with a search for lower electronic states, in the DFT code, 6 runs (132 to 133 atoms): 30 to 44 s each on one H100.", "r²SCAN relaxations of forms, paths and saddles in the DFT code, 4 runs (96 to 97 atoms): 68 to 627 s each on 8 vCPUs (AMD EPYC).", "r²SCAN single point, with a search for lower electronic states, in the DFT code, 2 runs (96 atoms): 357 s each on 16 vCPUs (AMD EPYC).", "PBEsol single point, with a search for lower electronic states, in the DFT code, 4 runs (96 to 97 atoms): 311 to 386 s each on 8 vCPUs (AMD EPYC).", "RPBE single point, with a search for lower electronic states, in the DFT code, 4 runs (96 to 97 atoms): 366 to 413 s each on 8 vCPUs (AMD EPYC).", "r²SCAN single point, with a search for lower electronic states, in the DFT code, 2 runs (97 atoms): 35 to 36 s each on one H200."]}